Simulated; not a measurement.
{"formula": "Ta3InC", "space_group": "Cmcm", "property": "orbital make-up of the electronic states", "method": {"name": "r²SCAN, with Löwdin's projections of the states", "program": "our DFT code", "known_error": "In our tests on 61 crystals, our DFT code and VASP agreed within 0.05 eV on a centre and 1 point on a share nine times in ten, but another choice of orbitals often changes a share by 10 to 60% of itself, and typically moves a centre by 0.1 eV, or by 0.3 for an early metal's d and 0.7 for a metal's p."}, "notes": ["Our DFT code projects the states on free atoms' orbitals, made orthogonal by Löwdin's method, and our own script averages over energy, so counts and shares are approximate.", "A shell's centre is the mean energy of the middle 80% of its filled states, over all its element's atoms, and its marks are the means around their 10% and 90% points. Its count includes its share of the bonds, so a formally empty shell has one too.", "Energies are from the Fermi level, and states are counted down to −17 eV. A shell may have gaps between its marks, so its centre is a mean and needn't be a level. Weight in a distant band can pull a mark far out, and the centre too.", "Densities of states are of both spins, and are converged to about 5%, except beside narrow peaks and in dips. Those at the Fermi level are averaged over about 0.1 eV, so beside a steep edge they take in its tail.", "The rest of the states lies in shells that aren't named, such as most elements' outer s, or in no orbital, as between the atoms. Most metals' empty p shells aren't projected on, so their neighbours' counts and shares take in part of that weight.", "These states are calculated without spin–orbit coupling, which would split In 5p and Ta 5d."], "values": {"filled_shells": {"Ta 5d": {"electrons_per_atom": 3.9, "centre_eV": -2.87, "lower_mark_eV": -7.2, "upper_mark_eV": -0.8}, "In 5s": {"electrons_per_atom": 1.1, "centre_eV": -7.01, "lower_mark_eV": -8.8, "upper_mark_eV": -3.5}, "In 5p": {"electrons_per_atom": 2.4, "centre_eV": -3.49, "lower_mark_eV": -7.1, "upper_mark_eV": -1.4}, "C 2p": {"electrons_per_atom": 3.2, "centre_eV": -5.04, "lower_mark_eV": -6.7, "upper_mark_eV": -2.9}}, "states_at_the_fermi_level_per_eV_per_atom": 0.4, "mean_states_per_eV_per_atom_in_ranges_from_the_fermi_level": {"−1.5 to 0 eV": 0.51, "−0.3 to 0 eV": 0.35, "0 to 0.3 eV": 0.36, "0 to 1.5 eV": 0.57}, "shares_at_the_fermi_level_percent": {"Ta 5d": 83, "In 5p": 5, "C 2p": 2, "In 5s": 1, "the rest": 9}, "states_at_the_fermi_level_per_eV_per_atom_of_its_element": {"Ta 5d": 0.55, "In 5s": 0.012, "In 5p": 0.1, "C 2p": 0.047}}, "structure": {"cell": {"a": 3.059, "b": 11.402, "c": 9.198}, "sites": [["Ta", "4c", 0, 0.023, 0.25], ["Ta", "8f", 0, 0.3727, 0.0177], ["In", "4c", 0, 0.7519, 0.25], ["C", "4a", 0, 0, 0]], "relaxed_in": "r²SCAN", "starting_structure": "a guess, made by putting other elements into a known structure and scaling its cell"}, "ground_state": {"method": "r²SCAN", "program": "our DFT code", "energy_above_hull_meV_per_atom": 115, "magnetic_order": "none"}, "notes_on_the_results": {"notes": ["Within 1.5 eV of the Fermi level the density of states, per eV and atom and averaged over about 0.1 eV, is highest (0.87) at the lower end of that range. Within 1.5 eV of the Fermi level it is lowest (0.27) at −0.50 eV."]}, "run_times": {"this_property": ["Our DFT code, r²SCAN single point with density of states (10 atoms, 576 k-points, 3,388-point k-mesh for the density of states): 28 s on 16 vCPUs (AMD EPYC)."]}}